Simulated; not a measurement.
{"property": "local vibrational modes of a defect", "host": "β-Si₃N₄", "formula": "Si3N4", "defect": "C on a site of Si paired with P on a site of Si", "symbol": "C_Si–P_Si", "charge": "+1", "space_group_of_the_host": "P6_3/m", "series": ["Local modes of C on a site of Si paired with another defect, in β-Si₃N₄", "Local modes of C_Si–P_Si in β-Si₃N₄, by charge", "Local modes of C_Si–P_Si(+1) across hosts"], "method": "Every value is calculated by DFT, and not measured, in the plane-wave PAW program VASP 6.6.1, and is in the meta-GGA r²SCAN unless it's under another method's name. The cell has 84 sites, on the lattice of r²SCAN in our DFT code, with one mean-value k-point, a cutoff of 500 eV and the PAW files C_GW_new, N_GW_new, P_GW and Si. Its charge has a uniform background, and its forces no correction for that. Each run began with a rough one in PBEsol, from neutral atoms, whose mismatch in charge can set off a BRMIX warning there. The form and spin that it starts from were the lowest at this charge in HSE06, in a search of many sites, shapes and spins in our DFT code, on an earlier build, in which this charge is stable for some Fermi levels. That leaves out states whose carrier spreads into the host's bands. Such a search misses a lower form in about 4% of cases. r²SCAN relaxed that start, and moved each light atom (C#1 and P#2) by ±0.02 Å along three axes. The other force constants began as the perfect supercell's in r²SCAN, with guessed springs for new bonds. Those that a local mode needs were then calculated, by further moves along it, until at least 95% of it lay along calculated moves. That analysis is by our own code. To compare methods, the screened hybrid HSE06 and the GGAs PBEsol and RPBE were each set to relax the defect in that cell, and to move it there along the highest of those modes, up to three (only the highest of a degenerate set), allowing for a small change in their shape. All keep that one lattice. Each method's own would change its values. There is no dispersion term, spin–orbit coupling, temperature or zero-point expansion of the lattice.", "lab_check": "For modes of heavier atoms, r²SCAN passed a check against 45 measured lines in semiconductors, with none in an oxide. It found no mode for one. Its harmonic values of the rest were 2.0% off on average and 9% at worst, and its changes between defects in one host were 8% off, with the right sign in 269 of the 270 that were over 3%. HSE06 was about 2% off, and PBEsol and RPBE 3 to 4% too low. Over both H and heavier atoms, 45 isotope shifts were 4.6% off. Most of the measured lines were read in abstracts, reviews and tables, and no mode in a gap of the host's bands was among them.", "known_error": "In 95 defects in oxides, nitrides and other crystals with wide gaps, a cell of about twice this size changed local modes by 0.5% on average and 2.6% at most, but for one that relaxed otherwise. A 2×2×2 k-mesh changed those of about 120 defects by 0.2% on average and 3% at most. Harder PAW files at 950 eV changed 115 defects' modes by 0.5% on average and 7% at most. Moving every atom changed three defects' by at most 0.2%. A mode near a band's edge can count as local in one cell and not in another, and one can be missed if it's weakly localised, above all in a gap, or if it lies mostly on a displaced neighbour. Under 1,000 cm⁻¹ HSE06's values, which come from its forces, are now and then rough. ", "definitions": "A local mode here lies outside the perfect crystal's phonon bands (over 1% above their top, or in a gap and 2.5% clear of them), and has at least 30% of its kinetic energy on the light atoms and their neighbours. The defect's other atoms may have modes of their own, which are given apart, and only where they were calculated and lie over 2% above the bands. The point group is that of the atoms within about 3 Å of the defect, to 0.05 Å. Modes that it makes degenerate are given as one, at their mean, since the cell's shape and its k-points can split them, and can lower the point group too. Wavenumbers are harmonic unless they're called anharmonic, and are for each element's commonest isotope. Whether a mode shows in infrared absorption or Raman scattering isn't calculated. A light atom's force constants and own wavenumbers are with every other atom held, along its three principal axes, and aren't lines of a spectrum. Its quartiles are those of the wavenumbers among which its kinetic energy along that axis is shared once all atoms move. Inside the host's bands these are rough, since they rest mostly on the perfect crystal's force constants, and are no sharp lines. A small v is a vacancy.", "structure_in_r²SCAN": {"shape": "One C lies 0.65 Å from a 4-fold site of Si, with 3 N at 1.38 to 1.41 Å. One P lies on a 4-fold site of Si, with 4 N at 1.54 to 1.69 Å. Those two atoms are 3.54 Å apart.", "point_group": "Cs", "atoms_Å": {"C#1": "0.000 0.000 0.000", "P#2": "1.830 -3.031 -0.004", "N#3": "-0.807 -1.117 -0.002", "N#4": "0.342 0.601 -1.227", "N#5": "0.340 0.597 1.230", "N#6": "2.080 -1.506 0.003", "N#7": "3.295 -3.867 -0.017", "N#8": "0.993 -3.541 -1.381", "N#9": "0.997 -3.551 1.375", "Si#10": "3.545 -0.695 -0.005"}, "largest_force_left_eV/Å": 0.002}, "electrons_in_r²SCAN": {"net_spin_μB": 0, "least_gap_within_one_spin_at_the_k_point_eV": 3.24, "energies_of_other_net_spins_above_it_unrelaxed_eV": {"2 μB": 3.47}}, "top_of_the_host's_phonon_bands_in_r²SCAN": "1121 cm⁻¹, from the force constants of a perfect cell of 168 sites. Those lack the long-range field of the longest longitudinal optical waves, which may lie higher, or in a gap. Without that field a gap among the optical bands can also close, and a mode in it then isn't listed.", "local_modes": [{"r²SCAN_wavenumber_cm⁻¹": 1282, "degeneracy": 1, "lies": "14% above the host's phonon bands", "motion": "It mainly stretches N#3–C#1.", "shares_of_its_kinetic_energy": {"C#1": 0.52, "N#3": 0.2, "N#6": 0.11, "P#2": 0.02, "N#5": 0.02, "N#4": 0.02}, "moves_for_a_longest_of_1": {"C#1": "0.51 0.86 0.00", "P#2": "0.05 0.13 0.00", "N#3": "-0.36 -0.45 0.00", "N#4": "-0.06 -0.18 0.02", "N#5": "-0.06 -0.18 -0.02", "N#6": "-0.20 -0.37 0.00", "Si#10": "0.04 0.04 -0.01"}, "changes_of_bonds_with_those_moves": {"C#1–N#3": 1.57, "C#1–N#4": -0.59, "C#1–N#5": -0.6, "P#2–N#6": -0.53}, "direction_of_C#1's_move": "90° from the c axis", "isotopes_in_r²SCAN": [{"change": "¹³C in place of ¹²C at C#1", "wavenumber_cm⁻¹": 1262, "shift_cm⁻¹": -19.6}], "by_method_cm⁻¹": {"r²SCAN": 1282, "HSE06": 1312, "PBEsol": 1279, "RPBE": 1274}, "methods'_range_as_%_of_their_mean": 3.0}, {"r²SCAN_wavenumber_cm⁻¹": 1248, "degeneracy": 1, "lies": "11% above the host's phonon bands", "shares_of_its_kinetic_energy": {"N#6": 0.64, "P#2": 0.14, "C#1": 0.1, "N#3": 0.03, "Si#10": 0.03}, "moves_for_a_longest_of_1": {"C#1": "0.18 0.38 0.02", "P#2": "-0.06 -0.31 0.00", "N#3": "-0.15 -0.17 -0.01", "N#4": "-0.01 -0.10 0.01", "N#5": "-0.01 -0.10 -0.03", "N#6": "0.46 0.89 0.00", "N#9": "-0.03 -0.02 0.04", "Si#10": "-0.12 -0.07 0.00"}, "changes_of_bonds_with_those_moves": {"C#1–N#3": 0.63, "C#1–N#4": -0.24, "C#1–N#5": -0.3, "P#2–N#6": 1.27}, "isotopes_in_r²SCAN": [{"change": "¹³C in place of ¹²C at C#1", "wavenumber_cm⁻¹": 1237, "shift_cm⁻¹": -10.7}, {"change": "¹⁵N in place of ¹⁴N at N#6", "wavenumber_cm⁻¹": 1219, "shift_cm⁻¹": -28.5}], "by_method_cm⁻¹": {"r²SCAN": 1248, "HSE06": 1257, "PBEsol": 1214, "RPBE": 1216}, "methods'_range_as_%_of_their_mean": 3.5}, {"r²SCAN_wavenumber_cm⁻¹": 1200, "degeneracy": 1, "lies": "7% above the host's phonon bands", "shares_of_its_kinetic_energy": {"C#1": 0.59, "N#4": 0.1, "N#5": 0.09, "N#3": 0.04}, "moves_for_a_longest_of_1": {"C#1": "-0.01 -0.02 1.00", "N#3": "0.00 0.00 -0.25", "N#4": "0.07 0.05 -0.36", "N#5": "-0.06 -0.04 -0.36"}, "changes_of_bonds_with_those_moves": {"C#1–N#4": 1.24, "C#1–N#5": -1.21}, "direction_of_C#1's_move": "1° from the c axis", "isotopes_in_r²SCAN": [{"change": "¹³C in place of ¹²C at C#1", "wavenumber_cm⁻¹": 1173, "shift_cm⁻¹": -26.8}], "by_method_cm⁻¹": {"r²SCAN": 1200, "HSE06": 1230, "PBEsol": 1210, "RPBE": 1201}, "methods'_range_as_%_of_their_mean": 2.5}, {"r²SCAN_wavenumber_cm⁻¹": 811, "degeneracy": 1, "lies": "in the gap between the host's phonon bands, from 735 to 854 cm⁻¹", "shares_of_its_kinetic_energy": {"N#9": 0.32, "N#8": 0.28, "P#2": 0.11}, "moves_for_a_longest_of_1": {"P#2": "0.01 0.01 -0.40", "N#4": "-0.02 0.05 0.00", "N#5": "0.00 -0.05 0.00", "N#6": "0.01 -0.01 0.06", "N#7": "0.00 0.01 -0.08", "N#8": "-0.11 -0.10 0.93", "N#9": "0.11 0.11 0.99"}, "changes_of_bonds_with_those_moves": {"P#2–N#8": -0.99, "P#2–N#9": 1.05}}, {"r²SCAN_wavenumber_cm⁻¹": 799, "degeneracy": 1, "lies": "in the gap between the host's phonon bands, from 735 to 854 cm⁻¹", "shares_of_its_kinetic_energy": {"N#6": 0.24, "Si#10": 0.2, "P#2": 0.13, "N#9": 0.07, "N#8": 0.06, "N#4": 0.02, "C#1": 0.02, "N#5": 0.02}, "moves_for_a_longest_of_1": {"C#1": "-0.30 0.08 -0.01", "P#2": "0.14 -0.47 -0.01", "N#3": "-0.02 -0.24 -0.01", "N#4": "0.13 0.15 0.23", "N#5": "0.15 0.14 -0.21", "N#6": "-0.95 0.30 0.01", "N#7": "-0.03 0.09 -0.05", "N#8": "-0.42 -0.11 -0.27", "N#9": "-0.41 -0.10 0.35", "Si#10": "0.58 0.29 -0.01"}, "changes_of_bonds_with_those_moves": {"P#2–N#6": 0.59, "P#2–N#7": -0.43, "P#2–N#8": 0.38, "P#2–N#9": 0.45}, "isotopes_in_r²SCAN": [{"change": "¹³C in place of ¹²C at C#1", "wavenumber_cm⁻¹": 798, "shift_cm⁻¹": -0.6}]}], "light_atoms_in_r²SCAN": [{"atom": "C#1", "neighbours_Å": {"N#3": 1.378, "N#4": 1.408, "N#5": 1.409}, "principal_axes": [{"axis": "0.50 0.87 0.00", "force_constant_eV/Å²": 52.2, "own_wavenumber_cm⁻¹": 1087, "quartiles_cm⁻¹": [700, 1280, 1280]}, {"axis": "0.00 0.00 -1.00", "force_constant_eV/Å²": 46.1, "own_wavenumber_cm⁻¹": 1022, "quartiles_cm⁻¹": [640, 1200, 1200]}, {"axis": "0.87 -0.50 0.00", "force_constant_eV/Å²": 16.5, "own_wavenumber_cm⁻¹": 611, "quartiles_cm⁻¹": [430, 650, 690]}]}, {"atom": "P#2", "neighbours_Å": {"N#6": 1.544, "N#7": 1.687, "N#8": 1.691, "N#9": 1.694}, "principal_axes": [{"axis": "-0.27 -0.96 -0.01", "force_constant_eV/Å²": 62.8, "own_wavenumber_cm⁻¹": 743, "quartiles_cm⁻¹": [320, 560, 920]}, {"axis": "0.03 -0.02 1.00", "force_constant_eV/Å²": 40.7, "own_wavenumber_cm⁻¹": 598, "quartiles_cm⁻¹": [360, 550, 700]}, {"axis": "0.96 -0.27 -0.03", "force_constant_eV/Å²": 37.6, "own_wavenumber_cm⁻¹": 574, "quartiles_cm⁻¹": [330, 490, 680]}]}], "bonds_by_method_Å": {"mean from C#1 to N#3, N#4 and N#5": {"r²SCAN": 1.398, "HSE06": 1.393, "PBEsol": 1.397, "RPBE": 1.401}, "P#2–N#6": {"r²SCAN": 1.544, "HSE06": 1.544, "PBEsol": 1.557, "RPBE": 1.558}}, "host_crystal": {"primitive_cell_Å": ["0.0000 0.0000 -2.9061", "3.8027 -6.5865 0.0000", "-7.6055 0.0000 0.0000"], "supercell_matrices": {"84 sites": [[2, 1, 0], [2, -1, -1], [-2, 0, -1]]}}, "run_times": ["r²SCAN relaxation, force constants and local modes, in VASP, in the small cell (84 atoms): 5,994 s on 16 vCPUs (AMD EPYC).", "HSE06 relaxation and displacements, in VASP, in the small cell (84 atoms): 1,588 s on 16 vCPUs (AMD EPYC).", "PBEsol relaxation and displacements, in VASP, in the small cell (84 atoms): 288 s on 16 vCPUs (AMD EPYC).", "RPBE relaxation and displacements, in VASP, in the small cell (84 atoms): 331 s on 16 vCPUs (AMD EPYC).", "r²SCAN single point at another spin, in VASP, in the small cell (84 atoms): 127 s on 16 vCPUs (AMD EPYC)."]}